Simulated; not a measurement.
{"material": "P6₃/mmc Zr₃Al₃C₅(0001) on P-4m2 Ga₂AsP(100) [zincblende (110)]", "family": "metals on semiconductors and insulators", "design": {"substrate": "Ga2AsP", "film": "Zr3Al3C5", "fit": 1}, "method": "One abrupt interface between two stoichiometric slabs in vacuum, at 0 K, with the film strained to the substrate. Indices are on the axes of each space group's standard setting. Each crystal was relaxed beforehand in r²SCAN+rVV10 in VASP. The learned potential PET-MAD ranked its faces and endings, and with D3 chose the arrangement, and but for magnetic metals and some other magnets set the film's thinning and inner displacements and each slab's far face, which DFT holds as they are. r²SCAN+rVV10 in our DFT code (PAW, 480 eV, dipole correction) relaxed up to 6 Å on each side of the interface, and the same atoms of each slab alone, for up to three pairs of endings. The values are those of the pair with the highest work of separation less the cost of its two cuts, which is the potential's less what the bare slabs gain in DFT. Band edges are those of the unstrained bulk crystals in HSE06, plus any spin–orbit shift from r²SCAN in VASP, lined up by the atoms' potentials in each slab's middle, and followed to the interface along any field there.", "check_against_measurements": {"summary": "The barriers were compared with published measurements on 249 pairs, whatever face was measured and with a pair's two barriers related by its measured gap, and were 0.45 eV off for electrons and 0.53 for holes (root mean square), with the largest misses on wide gaps. Their differences between two substrates under one metal beat predicting none, though for electrons only narrowly without the gaps of over 5 eV, but those between two metals on one substrate didn't: they were 0.44 eV off against 0.38, though 70% of those measured at 0.2 eV or more had the right sign. The works were compared with those of 62 pairs, mostly from liquid drops on ceramics or glass and then raised by 28% (the median by which the solid metals' calculated surface energies exceed their liquids' measured surface tensions), and were 0.76 J/m² too high on average, most of all on nitrides, SiC and diamond, and their differences were worse than predicting none (1.04 against 0.54 J/m²). The dipole is unchecked. Where two metals' barriers were calculated to differ by 0.65 eV or more, the measured difference was typically a third of that, so a ranking of metals is the calculation's, and may not hold in real contacts. The 25 electron barriers that were calculated at 0.6 eV or less, with 1.5 eV or more for holes, were 0.5 eV too low on average. About a fifth of the library was added after this comparison: most of its magnets, ordered alloys and semimetals, every crystal of over 24 atoms, and those with Pr, Nd or a noble gas. Eleven electron barriers with those metals, seven of them Cr's, were then 0.77 eV off, or 0.43 without Cr on BN, which was 2.2 eV too low. Three more were stopped unfinished.", "properties": {"electron barrier": {"bar": "missed, with an error in a change of substrate of 0.63 eV, against a bar of 0.40 and 1.31 for predicting no change", "least_change_taken_as_resolved": "0.65 eV"}, "hole barrier": {"bar": "missed, with an error in a change of substrate of 0.80 eV, against a bar of 0.40 and 1.71 for predicting no change", "least_change_taken_as_resolved": "0.8 eV"}}, "failed": {"a barrier's change between two metals on one substrate": "an error of 0.44 eV, against a bar of 0.40 and 0.38 for predicting no change", "work of separation": "an error in a change of 1.04 J/m², against a bar of 0.45 and 0.54 for predicting no change"}}, "known_limit": "Against measurements of liquid metals on crystals with a gap, this method's works of separation did worse than predicting no change. They are those of ideal, clean faces, and can be many times the measured ones, above all on diamond, SiC and nitrides.", "warnings": ["Under this face, Ga₂AsP's ordered cell has planes with unlike shares of As and P, where a random alloy's are alike. So its bare levels and the values belong to this ordering and ending, and needn't be the alloy's.", "Ga₂AsP is a small ordered cell, which stands for a crystal whose mixed atoms are usually disordered. Its gap and band edges may differ from a random one's by a few tenths of an eV.", "Nothing tests how far the two crystals would react in time, or whether this interface could be grown. Other faces, endings or oxygen contents can give very different values."], "caution": "Some of these results are doubtful; see the notes after them.", "substrate": {"formula": "Ga2AsP", "space_group": "P-4m2", "lattice_lengths_A": [3.912, 3.912, 5.561], "face": "(100)", "cells_in_the_ending": 1, "outer_planes_before_relaxing": "GaP, GaAs at 2.0 Å", "on_the_relaxed_bare_face": "each element's outermost atom lies at a depth of 0.0 Å for P, 0.5 Å for Ga and 2.1 Å for As", "hse06_gap_eV": 1.76, "r2scan_rvv10_gap_without_spin_orbit_coupling_eV": 1.45, "spin_orbit_coupling_included": true, "bare_ionisation_energy_eV": 5.4, "bare_electron_affinity_eV": 3.64}, "film": {"formula": "Zr3Al3C5", "space_group": "P6_3/mmc", "lattice_lengths_A": [3.344, 3.344, 27.586], "face": "(0001)", "cells_in_the_ending": 1, "outer_planes_before_relaxing": "Al, C at 0.7 Å, Zr at 2.3 Å", "on_the_relaxed_bare_face": "each element's outermost atom lies at a depth of 0.0 Å for Al, 0.6 Å for C and 2.3 Å for Zr", "note": "The lattice lengths are the unstrained crystal's, and the bare levels the strained film's.", "bare_work_function_eV": 3.4}, "fit": "12 cells of Zr₃Al₃C₅(0001) on 5 of Ga₂AsP(100), with [1-210] along [02-1], in 108.8 Å² and 252 atoms; the film is strained by −2.2% and −4.3% in the plane and +1.9% along its normal", "values": {"electron_barrier_eV": 1.39, "hole_barrier_eV": 0.37, "work_of_separation_J_per_m2": 1.93, "shortest_distance_across_A": 2.36, "interface_dipole_eV": -1.63}, "standard_errors": {}, "definitions": {"electron_barrier_eV": "The substrate's conduction edge less the Fermi level.", "hole_barrier_eV": "The Fermi level less the substrate's valence edge.", "work_of_separation_J_per_m2": "The energy to part the interface into two relaxed slabs, with the film still strained.", "shortest_distance_across_A": "The shortest distance between an atom of the substrate and one of the film.", "interface_dipole_eV": "How far joining raises the film's levels against the substrate's, from where a common vacuum level puts them."}, "search": ["the learned potential PET-MAD, with D3's dispersion, relaxed 64 placings of 4 pairs of endings, and has a work of separation of 1.80 J/m² for this one", "Ga₂AsP ends, before relaxing and in one cell of its face, in GaP, GaAs at 2.0 Å", "Zr₃Al₃C₅ ends, before relaxing and in one cell of its face, in Al, C at 0.7 Å, Zr at 2.3 Å", "Ga₂AsP's indices are on its ordered cell's axes, and its (100) is the (110) face of its parent zincblende"], "other_endings": ["in the same DFT with Ga₂AsP ending in GaAs, GaP at 2.0 Å, which ranks 0.07 J/m² behind: electron barrier 1.40 eV, hole barrier 0.36 eV, dipole −1.62 eV and work of separation 1.86 J/m², with a bare ionisation energy of 5.38 eV for Ga₂AsP and Al–As nearest across (its joined cell's furthest atom, of Ga, moved 0.45 Å)", "in the same DFT with Zr₃Al₃C₅ ending in AlC, Al at 2.0 Å, C at 2.7 Å, which ranks 1.25 J/m² behind: electron barrier 1.00 eV, hole barrier 0.76 eV, dipole −0.60 eV and work of separation 0.68 J/m², with a bare work function of 4.03 eV for Zr₃Al₃C₅ and C–P nearest across (its joined cell's furthest atom, of Ga, moved 0.70 Å)"], "bonding": "shortest distance across 2.36 Å (Al–P, the film's atom first); contacts within 1.17 times their covalent radii and 0.7 Å of both atoms' shortest: Al–P 5.5 per nm² at 2.36–2.64 Å, Al–Ga 5.5 per nm² at 2.44–2.75 Å", "structure": {"cell_A": [[-7.824, 5.561, 0.0], [-3.912, -11.122, 0.0], [0.0, 0.0, 50.4]], "symbols": "Ga As Ga P Ga As Ga P Ga As Ga P Ga As Ga P Ga As Ga P Ga As Ga P Ga As Ga P Ga As Ga P Ga As Ga P Ga As Ga P Ga As Ga P Ga As Ga P Ga As Ga P Ga As Ga P Ga As Ga P Ga As Ga P Ga As Ga P Ga As Ga P Ga As Ga P Ga As Ga P Ga As Ga P Ga As Ga P Ga As Ga P Ga As Ga P Ga As Ga P Ga As Ga P Ga As Ga P Ga As Ga P Ga As Ga P Ga As Ga P Al C Al C Zr C Zr C Zr C Al Al C Al C Zr C Zr C Zr C Al Al C Al C Zr C Zr C Zr C Al Al C Al C Zr C Zr C Zr C Al Al C Al C Zr C Zr C Zr C Al Al C Al C Zr C Zr C Zr C Al Al C Al C Zr C Zr C Zr C Al Al C Al C Zr C Zr C Zr C Al Al C Al C Zr C Zr C Zr C Al Al C Al C Zr C Zr C Zr C Al Al C Al C Zr C Zr C Zr C Al Al C Al C Zr C Zr C Zr C Al", "substrate_atoms": 120, "positions_from_the_learned_potential_A": [[-5.87, -1.01, 7.74], [-7.82, -5.39, 7.01], [-7.82, -4.13, 9.13], [-5.86, -2.78, 9.28], [-5.86, -1.41, 11.23], [-7.82, -5.52, 11.17], [-7.82, -4.12, 13.15], [-5.87, -2.78, 13.15], [-5.87, -1.44, 15.11], [-7.82, -5.56, 15.11], [-7.82, -4.12, 17.07], [-5.87, -2.78, 17.07], [-5.87, -1.44, 19.02], [-7.82, -5.56, 19.02], [-7.82, -4.12, 20.98], [-5.87, -2.78, 20.98], [-5.87, -1.44, 22.94], [-7.82, -5.56, 22.94], [-7.8, -4.1, 24.87], [-5.84, -2.76, 24.91], [-5.88, -1.43, 26.9], [-7.8, -5.5, 26.83], [-7.83, -4.33, 28.95], [-5.75, -2.62, 28.94], [-9.78, -6.57, 7.74], [-7.82, 0.17, 7.01], [-7.82, 1.43, 9.13], [-5.86, 2.78, 9.28], [-5.86, 4.15, 11.23], [-7.82, 0.04, 11.17], [-7.82, 1.44, 13.15], [-5.87, 2.78, 13.15], [-5.87, 4.12, 15.11], [-7.82, 0.0, 15.11], [-7.82, 1.44, 17.07], [-5.87, 2.78, 17.07], [-5.87, 4.12, 19.02], [-7.82, 0.0, 19.02], [-7.82, 1.44, 20.98], [-5.87, 2.78, 20.98], [-5.87, 4.12, 22.94], [-7.82, 0.0, 22.94], [-7.84, 1.43, 24.9], [-5.87, 2.77, 24.89], [-9.79, -6.91, 26.76], [-7.85, -0.08, 26.82], [-7.65, 1.27, 28.78], [-5.98, 3.0, 28.73], [-1.96, -1.01, 7.74], [-3.91, -5.39, 7.01], [-3.91, -4.13, 9.13], [-1.95, -2.78, 9.28], [-1.95, -1.41, 11.23], [-3.91, -5.52, 11.17], [-3.91, -4.12, 13.15], [-1.96, -2.78, 13.15], [-1.96, -1.44, 15.11], [-3.91, -5.56, 15.11], [-3.91, -4.12, 17.07], [-1.96, -2.78, 17.07], [-1.96, -1.44, 19.02], [-3.91, -5.56, 19.02], [-3.91, -4.12, 20.98], [-1.96, -2.78, 20.98], [-1.96, -1.44, 22.94], [-3.91, -5.56, 22.94], [-3.89, -4.11, 24.87], [-1.96, -2.76, 24.91], [-1.94, -1.45, 26.91], [-3.91, -5.58, 26.79], [-3.96, -4.26, 28.77], [-1.91, -3.01, 28.72], [-5.87, -6.57, 7.74], [-3.91, 0.17, 7.01], [-3.91, 1.43, 9.13], [-5.86, -8.34, 9.28], [-5.86, -6.97, 11.23], [-3.91, 0.04, 11.17], [-3.91, 1.44, 13.15], [-5.87, -8.34, 13.15], [-5.87, -7.0, 15.11], [-3.91, 0.0, 15.11], [-3.91, 1.44, 17.07], [-5.87, -8.34, 17.07], [-5.87, -7.0, 19.02], [-3.91, 0.0, 19.02], [-3.91, 1.44, 20.98], [-5.87, -8.34, 20.98], [-5.87, -7.0, 22.94], [-3.91, 0.0, 22.94], [-3.92, 1.41, 24.92], [-5.9, -8.34, 24.87], [-5.85, -6.96, 26.8], [-3.91, 0.02, 26.94], [-3.95, 1.73, 28.67], [-5.75, -8.27, 28.75], [-9.78, -1.01, 7.74], [-3.91, -10.95, 7.01], [-3.91, -9.69, 9.13], [-9.78, -2.78, 9.28], [-9.78, -1.41, 11.23], [-3.91, -11.08, 11.17], [-3.91, -9.68, 13.15], [-9.78, -2.78, 13.15], [-9.78, -1.44, 15.11], [0.0, 0.0, 15.11], [-3.91, -9.68, 17.07], [-9.78, -2.78, 17.07], [-9.78, -1.44, 19.02], [0.0, 0.0, 19.02], [-3.91, -9.68, 20.98], [-9.78, -2.78, 20.98], [-9.78, -1.44, 22.94], [0.0, 0.0, 22.94], [-3.95, -9.66, 24.85], [-9.79, -2.81, 24.88], [-9.83, -1.52, 26.86], [-3.93, -11.11, 26.77], [-4.12, -10.01, 28.89], [-9.86, -2.73, 28.97], [-6.21, -1.27, 43.39], [-8.08, -1.13, 43.13], [-8.07, -1.12, 41.17], [-6.22, -1.27, 40.26], [-6.98, 0.42, 38.82], [-8.06, -1.12, 37.54], [-6.21, -1.26, 36.12], [-6.97, 0.44, 34.72], [-8.06, -1.1, 33.38], [-6.23, -1.23, 31.93], [-7.01, 0.45, 31.06], [-5.89, 1.98, 43.39], [-7.75, 2.12, 43.13], [-7.74, 2.12, 41.17], [-5.89, 1.97, 40.26], [-6.66, 3.67, 38.82], [-7.74, 2.13, 37.54], [-5.89, 1.98, 36.11], [-6.65, 3.68, 34.71], [-7.72, 2.15, 33.37], [-5.89, 1.97, 31.94], [-6.57, 3.67, 31.04], [-9.48, -5.9, 43.39], [-11.34, -5.76, 43.13], [-11.33, -5.75, 41.17], [-9.48, -5.91, 40.26], [-10.24, -4.21, 38.82], [-11.32, -5.75, 37.54], [-9.48, -5.9, 36.12], [-10.23, -4.21, 34.73], [-11.31, -5.74, 33.39], [-9.49, -5.87, 31.83], [-10.24, -4.16, 31.11], [-9.15, -2.66, 43.39], [-3.19, -8.08, 43.13], [-3.18, -8.07, 41.17], [-9.15, -2.66, 40.26], [-9.92, -0.97, 38.82], [-3.17, -8.07, 37.54], [-9.15, -2.66, 36.12], [-9.91, -0.95, 34.73], [-3.16, -8.06, 33.41], [-9.09, -2.69, 31.96], [-9.92, -1.08, 31.05], [-8.82, 0.59, 43.39], [-2.86, -4.83, 43.13], [-2.85, -4.83, 41.17], [-8.83, 0.58, 40.26], [-1.77, -3.28, 38.82], [-2.85, -4.82, 37.54], [-8.82, 0.59, 36.11], [-1.75, -3.27, 34.7], [-2.83, -4.82, 33.39], [-8.9, 0.56, 31.81], [-1.77, -3.21, 31.07], [-0.67, -1.73, 43.39], [-2.53, -1.59, 43.13], [-2.53, -1.58, 41.17], [-0.68, -1.74, 40.26], [-1.44, -0.04, 38.82], [-2.52, -1.58, 37.54], [-0.67, -1.73, 36.11], [-1.43, -0.02, 34.71], [-2.51, -1.56, 33.37], [-0.61, -1.72, 31.84], [-1.32, -0.01, 31.04], [-4.26, -9.61, 43.39], [-6.12, -9.47, 43.13], [-6.11, -9.46, 41.17], [-4.26, -9.61, 40.26], [-5.03, -7.92, 38.82], [-6.11, -9.46, 37.54], [-4.26, -9.61, 36.12], [-5.02, -7.92, 34.72], [-6.09, -9.45, 33.38], [-4.26, -9.55, 31.94], [-5.09, -7.88, 31.07], [-3.93, -6.36, 43.39], [-5.8, -6.22, 43.13], [-5.79, -6.22, 41.17], [-3.94, -6.37, 40.26], [-4.7, -4.67, 38.82], [-5.78, -6.21, 37.54], [-3.93, -6.37, 36.12], [-4.68, -4.67, 34.73], [-5.78, -6.2, 33.39], [-3.92, -6.42, 31.86], [-4.63, -4.69, 31.1], [-3.61, -3.12, 43.39], [-5.47, -2.98, 43.13], [-5.46, -2.97, 41.17], [-3.61, -3.13, 40.26], [-4.37, -1.43, 38.82], [-5.46, -2.97, 37.54], [-3.6, -3.12, 36.12], [-4.35, -1.41, 34.72], [-5.43, -2.96, 33.41], [-3.61, -3.1, 31.93], [-4.44, -1.48, 31.06], [-3.28, 0.12, 43.39], [-5.14, 0.26, 43.13], [-5.14, 0.27, 41.17], [-3.29, 0.12, 40.26], [-4.05, 1.81, 38.82], [-5.13, 0.27, 37.54], [-3.28, 0.13, 36.11], [-4.04, 1.83, 34.71], [-5.13, 0.28, 33.38], [-3.25, 0.07, 31.75], [-4.05, 1.81, 31.13], [-6.87, -7.75, 43.39], [-8.73, -7.61, 43.13], [-8.72, -7.61, 41.17], [-6.87, -7.76, 40.26], [-7.63, -6.06, 38.82], [-8.72, -7.6, 37.54], [-6.87, -7.76, 36.11], [-7.62, -6.06, 34.73], [-8.7, -7.59, 33.39], [-6.92, -7.72, 31.89], [-7.63, -5.95, 31.06], [-6.54, -4.51, 43.39], [-8.4, -4.37, 43.13], [-8.4, -4.36, 41.17], [-6.55, -4.52, 40.26], [-7.31, -2.82, 38.82], [-8.39, -4.36, 37.54], [-6.54, -4.51, 36.12], [-7.3, -2.8, 34.74], [-8.37, -4.34, 33.42], [-6.48, -4.5, 31.96], [-7.21, -2.81, 31.12]], "relaxed_positions_A": [[-5.87, -1.01, 7.74], [-7.82, -5.39, 7.01], [-7.82, -4.13, 9.13], [-5.86, -2.78, 9.28], [-5.86, -1.41, 11.23], [-7.82, -5.52, 11.17], [-7.82, -4.12, 13.15], [-5.87, -2.78, 13.15], [-5.87, -1.44, 15.11], [-7.82, -5.56, 15.11], [-7.82, -4.12, 17.07], [-5.87, -2.78, 17.07], [-5.87, -1.44, 19.02], [-7.82, -5.56, 19.02], [-7.82, -4.12, 20.98], [-5.87, -2.78, 20.98], [-5.87, -1.44, 22.94], [-7.82, -5.56, 22.94], [-7.8, -4.08, 24.86], [-5.84, -2.76, 24.91], [-5.87, -1.43, 26.9], [-7.81, -5.5, 26.8], [-7.87, -4.37, 28.94], [-5.71, -2.58, 28.98], [-9.78, -6.57, 7.74], [-7.82, 0.17, 7.01], [-7.82, 1.43, 9.13], [-5.86, 2.78, 9.28], [-5.86, 4.15, 11.23], [-7.82, 0.04, 11.17], [-7.82, 1.44, 13.15], [-5.87, 2.78, 13.15], [-5.87, 4.12, 15.11], [-7.82, 0.0, 15.11], [-7.82, 1.44, 17.07], [-5.87, 2.78, 17.07], [-5.87, 4.12, 19.02], [-7.82, 0.0, 19.02], [-7.82, 1.44, 20.98], [-5.87, 2.78, 20.98], [-5.87, 4.12, 22.94], [-7.82, 0.0, 22.94], [-7.85, 1.43, 24.91], [-5.87, 2.76, 24.89], [-9.8, -6.91, 26.76], [-7.86, -0.1, 26.81], [-7.64, 1.26, 28.77], [-6.0, 3.02, 28.73], [-1.96, -1.01, 7.74], [-3.91, -5.39, 7.01], [-3.91, -4.13, 9.13], [-1.95, -2.78, 9.28], [-1.95, -1.41, 11.23], [-3.91, -5.52, 11.17], [-3.91, -4.12, 13.15], [-1.96, -2.78, 13.15], [-1.96, -1.44, 15.11], [-3.91, -5.56, 15.11], [-3.91, -4.12, 17.07], [-1.96, -2.78, 17.07], [-1.96, -1.44, 19.02], [-3.91, -5.56, 19.02], [-3.91, -4.12, 20.98], [-1.96, -2.78, 20.98], [-1.96, -1.44, 22.94], [-3.91, -5.56, 22.94], [-3.9, -4.11, 24.87], [-1.96, -2.76, 24.91], [-1.95, -1.48, 26.92], [-3.91, -5.58, 26.79], [-3.97, -4.27, 28.8], [-1.92, -3.04, 28.74], [-5.87, -6.57, 7.74], [-3.91, 0.17, 7.01], [-3.91, 1.43, 9.13], [-5.86, -8.34, 9.28], [-5.86, -6.97, 11.23], [-3.91, 0.04, 11.17], [-3.91, 1.44, 13.15], [-5.87, -8.34, 13.15], [-5.87, -7.0, 15.11], [-3.91, 0.0, 15.11], [-3.91, 1.44, 17.07], [-5.87, -8.34, 17.07], [-5.87, -7.0, 19.02], [-3.91, 0.0, 19.02], [-3.91, 1.44, 20.98], [-5.87, -8.34, 20.98], [-5.87, -7.0, 22.94], [-3.91, 0.0, 22.94], [-3.92, 1.4, 24.92], [-5.91, -8.34, 24.87], [-5.85, -6.96, 26.78], [-3.91, 0.03, 26.96], [-3.96, 1.73, 28.72], [-5.75, -8.24, 28.75], [-9.78, -1.01, 7.74], [-3.91, -10.95, 7.01], [-3.91, -9.69, 9.13], [-9.78, -2.78, 9.28], [-9.78, -1.41, 11.23], [-3.91, -11.08, 11.17], [-3.91, -9.68, 13.15], [-9.78, -2.78, 13.15], [-9.78, -1.44, 15.11], [0.0, 0.0, 15.11], [-3.91, -9.68, 17.07], [-9.78, -2.78, 17.07], [-9.78, -1.44, 19.02], [0.0, 0.0, 19.02], [-3.91, -9.68, 20.98], [-9.78, -2.78, 20.98], [-9.78, -1.44, 22.94], [0.0, 0.0, 22.94], [-3.95, -9.64, 24.84], [-9.79, -2.8, 24.88], [-9.84, -1.53, 26.87], [-3.94, -11.12, 26.74], [-4.27, -10.07, 28.86], [-9.84, -2.72, 29.0], [-6.2, -1.27, 43.42], [-8.06, -1.13, 43.16], [-8.05, -1.12, 41.19], [-6.2, -1.27, 40.29], [-6.97, 0.42, 38.84], [-8.05, -1.12, 37.56], [-6.2, -1.27, 36.14], [-6.97, 0.43, 34.75], [-8.04, -1.1, 33.41], [-6.22, -1.25, 31.97], [-7.0, 0.43, 31.08], [-5.87, 1.98, 43.42], [-7.73, 2.12, 43.16], [-7.73, 2.12, 41.19], [-5.88, 1.97, 40.29], [-6.64, 3.67, 38.84], [-7.72, 2.13, 37.56], [-5.88, 1.97, 36.14], [-6.64, 3.68, 34.75], [-7.71, 2.14, 33.4], [-5.88, 1.96, 31.97], [-6.58, 3.66, 31.04], [-9.46, -5.9, 43.42], [-11.32, -5.76, 43.16], [-11.31, -5.75, 41.19], [-9.46, -5.91, 40.29], [-10.23, -4.21, 38.84], [-11.31, -5.75, 37.56], [-9.47, -5.91, 36.14], [-10.22, -4.21, 34.76], [-11.3, -5.74, 33.42], [-9.49, -5.87, 31.87], [-10.23, -4.15, 31.13], [-9.13, -2.66, 43.42], [-3.17, -8.08, 43.16], [-3.16, -8.07, 41.19], [-9.14, -2.66, 40.29], [-9.9, -0.97, 38.84], [-3.16, -8.07, 37.56], [-9.13, -2.66, 36.15], [-9.9, -0.96, 34.76], [-3.15, -8.06, 33.44], [-9.08, -2.69, 31.99], [-9.91, -1.08, 31.06], [-8.81, 0.59, 43.42], [-2.84, -4.83, 43.16], [-2.84, -4.83, 41.19], [-8.81, 0.58, 40.29], [-1.75, -3.28, 38.84], [-2.83, -4.82, 37.56], [-8.81, 0.58, 36.14], [-1.75, -3.28, 34.74], [-2.82, -4.82, 33.43], [-8.88, 0.55, 31.88], [-1.77, -3.23, 31.09], [-0.66, -1.73, 43.42], [-2.52, -1.59, 43.16], [-2.51, -1.58, 41.19], [-0.66, -1.74, 40.29], [-1.42, -0.04, 38.84], [-2.5, -1.58, 37.56], [-0.66, -1.74, 36.13], [-1.41, -0.03, 34.74], [-2.49, -1.58, 33.4], [-0.61, -1.73, 31.89], [-1.33, -0.03, 31.05], [-4.24, -9.61, 43.42], [-6.1, -9.47, 43.16], [-6.1, -9.46, 41.19], [-4.25, -9.61, 40.29], [-5.01, -7.92, 38.84], [-6.09, -9.46, 37.56], [-4.25, -9.61, 36.14], [-5.01, -7.92, 34.76], [-6.08, -9.45, 33.39], [-4.25, -9.56, 31.97], [-5.08, -7.88, 31.08], [-3.92, -6.36, 43.42], [-5.78, -6.22, 43.16], [-5.77, -6.22, 41.19], [-3.92, -6.37, 40.29], [-4.68, -4.67, 38.84], [-5.76, -6.21, 37.56], [-3.92, -6.37, 36.14], [-4.67, -4.68, 34.76], [-5.76, -6.21, 33.41], [-3.92, -6.43, 31.92], [-4.62, -4.71, 31.13], [-3.59, -3.12, 43.42], [-5.45, -2.98, 43.16], [-5.45, -2.97, 41.19], [-3.59, -3.13, 40.29], [-4.36, -1.43, 38.84], [-5.44, -2.97, 37.56], [-3.59, -3.12, 36.15], [-4.34, -1.42, 34.76], [-5.42, -2.96, 33.44], [-3.6, -3.11, 31.97], [-4.43, -1.5, 31.06], [-3.26, 0.12, 43.42], [-5.13, 0.26, 43.16], [-5.12, 0.27, 41.19], [-3.27, 0.12, 40.29], [-4.03, 1.81, 38.84], [-5.11, 0.27, 37.56], [-3.27, 0.12, 36.13], [-4.03, 1.82, 34.74], [-5.11, 0.28, 33.42], [-3.25, 0.05, 31.84], [-4.05, 1.78, 31.15], [-6.85, -7.75, 43.42], [-8.71, -7.61, 43.16], [-8.71, -7.61, 41.19], [-6.85, -7.76, 40.29], [-7.62, -6.06, 38.84], [-8.7, -7.6, 37.56], [-6.85, -7.76, 36.14], [-7.61, -6.06, 34.76], [-8.7, -7.59, 33.41], [-6.91, -7.72, 31.92], [-7.63, -5.95, 31.07], [-6.52, -4.51, 43.42], [-8.39, -4.37, 43.16], [-8.38, -4.36, 41.19], [-6.53, -4.52, 40.29], [-7.29, -2.82, 38.84], [-8.37, -4.36, 37.56], [-6.53, -4.51, 36.15], [-7.29, -2.81, 34.77], [-8.35, -4.34, 33.44], [-6.47, -4.5, 31.99], [-7.2, -2.82, 31.12]], "largest_force_eV_per_A": 0.03}, "notes_on_the_results": {"warnings": ["Zr₃Al₃C₅ has few states at its Fermi level, which its faces, strain or doping can therefore move, and it's calculated without spin–orbit coupling."]}, "run_times": ["structure search with the learned potential PET-MAD and D3 (252 atoms): 594 s on 16 vCPUs (AMD EPYC).", "r²SCAN+rVV10 potentials and edges of a bulk crystal in our DFT code (4 atoms): 7 s on 16 vCPUs (Intel Xeon).", "HSE06 band edges of a bulk crystal in our DFT code (4 atoms): 6 s on 16 vCPUs (AMD EPYC).", "r²SCAN+rVV10 relaxation of a slab in our DFT code, 7 runs (120 to 252 atoms): 97 to 1,168 s each on 16 vCPUs (AMD EPYC, Intel Xeon).", "r²SCAN+rVV10 single point of a slab in our DFT code, 3 runs (252 atoms): 548 to 918 s each on 60 vCPUs (Intel Xeon).", "r²SCAN+rVV10 single point of a slab in our DFT code, 4 runs (120 to 132 atoms): 139 to 287 s each on 16 vCPUs (AMD EPYC)."]}